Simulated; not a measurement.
{"formula": "Ac2Rh", "space_group": "R-3m", "property": "magnetic ground state among collinear orders", "method": {"name": "r²SCAN+rVV10", "program": "dft", "known_error": "On metals with no moment on V to Ni or in an f shell in our tests, it told rightly whether a magnet has a net moment or is an antiferromagnet in 4 of 7, gave moments to 7 of 18 that have no magnetic order, and made weak magnets' moments several times too large."}, "notes": ["The values leave out spin–orbit coupling."], "caution": "Some of these results are doubtful; see the notes after them.", "structure": {"cell": {"a": 4.347, "c": 19.846}, "sites": [["Ac", "6c", 0, 0, 0.254], ["Rh", "3a", 0, 0, 0]], "relaxed_in": "r²SCAN+rVV10", "starting_structure": "a guess, made by putting other elements into another crystal's structure, and relaxing or resizing it with learned potentials"}, "values": {"magnetic_order": "ferromagnetic", "kind_of_order_is_decided_in_this_method": false, "net_moment_μB_per_formula_unit": 0.31, "magnetisation_T": 0.033, "spin_polarisation_at_fermi_level_percent": -3, "list_of_orders": [{"order": "parallel spins", "energy_meV_per_magnetic_atom": -2.9}, {"order": "no moments", "energy_meV_per_magnetic_atom": 0}]}, "ground_state": {"method": "r²SCAN+rVV10", "program": "dft", "energy_above_hull_meV_per_atom": 0}, "notes_on_the_results": {"notes": ["By their coarse meshes of k-points, the list's energies can be several meV off.", "The polarisation is averaged over about 0.1 eV, and is negative since it favours the minority spin.", "Learned potentials relaxed some other structures of this formula and put them higher, and DFT didn't calculate them, so one may still be lower.", "The magnetic order is undecided, since the lowest states are too close to rank with confidence. One of them has no moments, and the values are for another. The moment lies between the atoms. DFT often gives a metal weak moments that the real one lacks, so this one's may not be real.", "This is the lowest state found from eight collinear starts. The list's distances and energies, per Ac or Rh atom, are from rougher runs with fewer k-points, on the structure relaxed from parallel spins. With the two compared states relaxed and with the full k-points, the best other state lies 1.5 meV per Ac or Rh atom higher. Most of the moment lies outside the spheres of the atoms that count as magnetic, so these energies aren't couplings between those atoms' spins.", "Its states at the Fermi level have no value with spin–orbit coupling, since the ground state and the further runs with it and without it don't all have the same net moment, which may or may not be the coupling's doing."]}}